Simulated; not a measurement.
{"material": "P4/mbm Ta₃B₂(111) on P4₂/mnm MnO₂(100)", "family": "metals on semiconductors and insulators", "design": {"substrate": "MnO2", "film": "Ta3B2", "fit": 1}, "method": "One abrupt interface between two stoichiometric slabs in vacuum, at 0 K, with the film strained to the substrate. Indices are on the axes of each space group's standard setting. Each crystal was relaxed beforehand in r²SCAN+rVV10 in VASP. The learned potential PET-MAD ranked its faces and endings, and with D3 chose the arrangement, and but for magnetic metals and some other magnets set the film's thinning and inner displacements and each slab's far face, which DFT holds as they are. r²SCAN+rVV10 in our DFT code (PAW, 480 eV, dipole correction) relaxed up to 6 Å on each side of the interface, and the same atoms of each slab alone, for up to three pairs of endings. The values are those of the pair with the highest work of separation less the cost of its two cuts, which is the potential's less what the bare slabs gain in DFT. Band edges are those of the unstrained bulk crystals in HSE06, plus any spin–orbit shift from r²SCAN in VASP, lined up by the atoms' potentials in each slab's middle, and followed to the interface along any field there.", "check_against_measurements": {"summary": "The barriers were compared with published measurements on 249 pairs, whatever face was measured and with a pair's two barriers related by its measured gap, and were 0.45 eV off for electrons and 0.53 for holes (root mean square), with the largest misses on wide gaps. Their differences between two substrates under one metal beat predicting none, though for electrons only narrowly without the gaps of over 5 eV, but those between two metals on one substrate didn't: they were 0.44 eV off against 0.38, though 70% of those measured at 0.2 eV or more had the right sign. The works were compared with those of 62 pairs, mostly from liquid drops on ceramics or glass and then raised by 28% (the median by which the solid metals' calculated surface energies exceed their liquids' measured surface tensions), and were 0.76 J/m² too high on average, most of all on nitrides, SiC and diamond, and their differences were worse than predicting none (1.04 against 0.54 J/m²). The dipole is unchecked. Where two metals' barriers were calculated to differ by 0.65 eV or more, the measured difference was typically a third of that, so a ranking of metals is the calculation's, and may not hold in real contacts. The 25 electron barriers that were calculated at 0.6 eV or less, with 1.5 eV or more for holes, were 0.5 eV too low on average. About a fifth of the library was added after this comparison: most of its magnets, ordered alloys and semimetals, every crystal of over 24 atoms, and those with Pr, Nd or a noble gas. Eleven electron barriers with those metals, seven of them Cr's, were then 0.77 eV off, or 0.43 without Cr on BN, which was 2.2 eV too low. Three more were stopped unfinished.", "properties": {"electron barrier": {"bar": "missed, with an error in a change of substrate of 0.63 eV, against a bar of 0.40 and 1.31 for predicting no change", "least_change_taken_as_resolved": "0.65 eV"}, "hole barrier": {"bar": "missed, with an error in a change of substrate of 0.80 eV, against a bar of 0.40 and 1.71 for predicting no change", "least_change_taken_as_resolved": "0.8 eV"}}, "failed": {"a barrier's change between two metals on one substrate": "an error of 0.44 eV, against a bar of 0.40 and 0.38 for predicting no change", "work of separation": "an error in a change of 1.04 J/m², against a bar of 0.45 and 0.54 for predicting no change"}}, "known_limit": "Against measurements of liquid metals on crystals with a gap, this method's works of separation did worse than predicting no change. They are those of ideal, clean faces, and can be many times the measured ones, above all on diamond, SiC and nitrides.", "warnings": ["HSE06 can miss a magnet's gap by over 1 eV. It makes those of iron(III)'s and chromium(III)'s oxides too wide, and those of manganese(II)'s compounds too narrow.", "Nothing tests how far the two crystals would react in time, or whether this interface could be grown. Other faces, endings or oxygen contents can give very different values."], "caution": "Some of these results are doubtful; see the notes after them.", "substrate": {"formula": "MnO2", "space_group": "P4_2/mnm", "lattice_lengths_A": [4.381, 4.381, 2.862], "face": "(100)", "cells_in_the_ending": 1, "outer_planes_before_relaxing": "O, Mn at 0.9 Å, O at 1.7 Å, O at 2.2 Å", "on_the_relaxed_bare_face": "each element's outermost atom lies at a depth of 0.0 Å for O and 0.9 Å for Mn", "space_group_note": "The group is that without the spins. The cell was relaxed in a magnetic order of lower symmetry.", "hse06_gap_eV": 1.77, "r2scan_rvv10_gap_without_spin_orbit_coupling_eV": 0.38, "spin_orbit_coupling_included": false, "bare_ionisation_energy_eV": 8.59, "bare_electron_affinity_eV": 6.81}, "film": {"formula": "Ta3B2", "space_group": "P4/mbm", "lattice_lengths_A": [6.169, 6.169, 3.28], "face": "(111)", "cells_in_the_ending": 1, "outer_planes_before_relaxing": "TaB, Ta₄ at 0.9 Å, TaB at 1.8 Å, B₂ at 2.2 Å", "on_the_relaxed_bare_face": "each element's outermost atom lies at a depth of 0.0 Å for Ta and 0.2 Å for B", "note": "The lattice lengths are the unstrained crystal's, and the bare levels the strained film's.", "bare_work_function_eV": 4.26}, "fit": "1 cell of Ta₃B₂(111) on 4 of MnO₂(100), with [10-1] along [01-2], in 50.2 Å² and 170 atoms; the film is strained by +4.9% and +0.4% in the plane and −0.8% along its normal", "values": {"electron_barrier_eV": 0.17, "hole_barrier_eV": 1.6, "work_of_separation_J_per_m2": 4.65, "shortest_distance_across_A": 1.92, "interface_dipole_eV": -2.72}, "standard_errors": {"electron_barrier_eV": 0.2, "hole_barrier_eV": 0.2, "interface_dipole_eV": 0.2}, "definitions": {"electron_barrier_eV": "The substrate's conduction edge less the Fermi level.", "hole_barrier_eV": "The Fermi level less the substrate's valence edge.", "work_of_separation_J_per_m2": "The energy to part the interface into two relaxed slabs, with the film still strained.", "shortest_distance_across_A": "The shortest distance between an atom of the substrate and one of the film.", "interface_dipole_eV": "How far joining raises the film's levels against the substrate's, from where a common vacuum level puts them.", "standard_errors": "Rough allowances for tied endings, a field in a slab, charge in r²SCAN's bands or a semimetal's gap on the k-mesh. They aren't statistical, and leave out the method's own error."}, "search": ["the learned potential PET-MAD, with D3's dispersion, relaxed 30 placings of 3 pairs of endings, and has a work of separation of 2.73 J/m² for this one", "MnO₂ ends, before relaxing and in one cell of its face, in O, Mn at 0.9 Å, O at 1.7 Å, O at 2.2 Å", "Ta₃B₂ ends, before relaxing and in one cell of its face, in TaB, Ta₄ at 0.9 Å, TaB at 1.8 Å, B₂ at 2.2 Å", "the potential has no spin, and was given Ge in place of Mn"], "other_endings": ["in the same DFT with Ta₃B₂ ending in B, Ta₄ at 0.7 Å, TaB at 1.6 Å, B₂ at 2.1 Å, which ranks 0.37 J/m² behind: electron barrier 0.12 eV, hole barrier 1.65 eV, dipole −2.59 eV and work of separation 4.39 J/m², with a bare work function of 4.35 eV for Ta₃B₂ and B–O nearest across (its joined cell's furthest atom, of O, moved 2.57 Å; less sure, for charge in r²SCAN's own bands, a rearranged joined cell and the start of a reaction or of mixing)", "in the same DFT with Ta₃B₂ ending in B₂, TaB at 0.5 Å, Ta₄ at 1.3 Å, TaB at 2.1 Å, which ranks 0.76 J/m² behind: electron barrier 0.16 eV, hole barrier 1.62 eV, dipole −2.00 eV and work of separation 3.89 J/m², with a bare work function of 4.97 eV for Ta₃B₂ and B–O nearest across (its joined cell's furthest atom, of B, moved 1.24 Å; less sure, for charge in r²SCAN's own bands and a rearranged joined cell)"], "bonding": "shortest distance across 1.92 Å (Ta–O, the film's atom first); contacts within 1.17 times their covalent radii and 0.7 Å of both atoms' shortest: Ta–O 19.9 per nm² at 1.92–2.29 Å, Ta–Mn 2.0 per nm² at 2.79 Å", "magnetism": ["bulk MnO₂ is antiferromagnetic, with 2.7 µB on Mn, which came lowest from 7 collinear starts in VASP's r²SCAN before it was relaxed, by 5 meV for each magnetic atom; longer and non-collinear orders weren't tried, and the real crystal's may differ", "in our DFT code's spheres, which differ from VASP's, its magnetic atoms nearest the interface have 2.8 to 3.7 µB on Mn, against 2.4 µB on Mn at the bare face; inside the slab they have 2.4 µB on Mn", "MnO₂'s cells are counted as magnetic ones, and its slab's moments needn't cancel", "with spins started as in the bulk, the joined cell has 3.7 µB, and its parts 0.0"], "moments_of_the_structures_atoms_bohr_magnetons": [-0.03, -2.41, -0.03, 0.04, 2.38, 0.05, -0.04, -2.4, -0.05, 0.05, 2.4, 0.05, -0.05, -2.4, -0.05, 0.05, 2.39, 0.05, -0.05, -2.39, -0.04, 0.05, 2.42, 0.03, -0.05, -2.28, -0.0, 0.05, 3.07, 0.02, -0.03, -2.41, -0.03, 0.04, 2.38, 0.05, -0.04, -2.4, -0.05, 0.05, 2.4, 0.05, -0.05, -2.4, -0.05, 0.05, 2.4, 0.05, -0.05, -2.4, -0.04, 0.04, 2.4, 0.04, -0.04, -2.32, -0.02, 0.08, 2.75, 0.02, -0.03, -2.41, -0.03, 0.04, 2.38, 0.05, -0.04, -2.4, -0.05, 0.05, 2.4, 0.05, -0.05, -2.4, -0.05, 0.05, 2.39, 0.05, -0.05, -2.39, -0.05, 0.04, 2.42, 0.04, -0.05, -2.27, -0.04, 0.09, 3.67, 0.02, -0.03, -2.41, -0.03, 0.04, 2.38, 0.05, -0.04, -2.4, -0.05, 0.05, 2.4, 0.05, -0.05, -2.4, -0.05, 0.05, 2.4, 0.05, -0.05, -2.4, -0.04, 0.05, 2.4, 0.03, -0.05, -2.28, -0.01, 0.07, 2.87, -0.0, -0.0, -0.0, -0.01, 0.0, -0.01, -0.01, -0.01, -0.0, -0.0, 0.0, -0.0, -0.0, -0.0, -0.0, -0.0, 0.0, 0.0, -0.01, 0.0, 0.0, -0.0, -0.0, -0.0, -0.0, 0.0, -0.01, -0.0, 0.0, -0.0, 0.0, 0.0, -0.0, -0.0, -0.0, -0.0, 0.01, -0.0, 0.0, 0.01, -0.02, 0.0, -0.0, 0.01, 0.01, -0.01, -0.03, -0.03, -0.01, -0.04, -0.01], "structure": {"cell_A": [[5.725, 4.381, 0.0], [-5.725, 4.381, 0.0], [0.0, 0.0, 50.4]], "symbols": "O Mn O O Mn O O Mn O O Mn O O Mn O O Mn O O Mn O O Mn O O Mn O O Mn O O Mn O O Mn O O Mn O O Mn O O Mn O O Mn O O Mn O O Mn O O Mn O O Mn O O Mn O O Mn O O Mn O O Mn O O Mn O O Mn O O Mn O O Mn O O Mn O O Mn O O Mn O O Mn O O Mn O O Mn O O Mn O O Mn O O Mn O O Mn O O Mn O O Mn O B B Ta B Ta Ta Ta Ta B Ta B B Ta B Ta Ta Ta Ta B Ta B B Ta B Ta Ta Ta Ta B Ta B B Ta B Ta Ta Ta Ta B Ta B B Ta B Ta Ta Ta Ta B Ta", "substrate_atoms": 120, "positions_from_the_learned_potential_A": [[2.86, 2.79, 7.63], [-1.43, 6.65, 8.6], [-2.86, 5.57, 9.38], [4.29, 3.45, 10.0], [-2.86, 4.38, 10.81], [-1.43, 5.23, 11.66], [2.86, 3.04, 12.17], [-1.43, 6.57, 13.02], [-2.86, 5.71, 13.88], [4.29, 3.52, 14.36], [-2.86, 4.38, 15.22], [-1.43, 5.24, 16.07], [2.86, 3.05, 16.55], [-1.43, 6.57, 17.41], [-2.86, 5.71, 18.26], [4.29, 3.52, 18.74], [-2.86, 4.38, 19.6], [-1.43, 5.24, 20.45], [2.86, 3.05, 20.93], [-1.43, 6.57, 21.79], [-2.86, 5.71, 22.64], [4.29, 3.52, 23.12], [-2.86, 4.38, 23.98], [-1.44, 5.23, 24.87], [2.85, 3.06, 25.45], [-1.45, 6.51, 26.19], [-2.89, 5.66, 27.1], [4.3, 3.39, 27.75], [-2.96, 4.47, 28.51], [-0.45, 3.88, 30.16], [-0.0, 2.79, 7.63], [1.43, 2.26, 8.6], [0.0, 1.19, 9.38], [1.43, 3.45, 10.0], [0.0, 8.76, 10.81], [-4.29, 5.23, 11.66], [-0.0, 3.04, 12.17], [1.43, 2.19, 13.02], [-0.0, 1.33, 13.88], [1.43, 3.52, 14.36], [-0.0, 0.0, 15.22], [-4.29, 5.24, 16.07], [-0.0, 3.05, 16.55], [1.43, 2.19, 17.41], [-0.0, 1.33, 18.26], [1.43, 3.52, 18.74], [-0.0, 0.0, 19.6], [-4.29, 5.24, 20.45], [-0.0, 3.05, 20.93], [1.43, 2.19, 21.79], [-0.0, 1.33, 22.64], [1.43, 3.52, 23.12], [-0.0, 0.0, 23.98], [-4.29, 5.21, 24.85], [0.02, 3.13, 25.36], [1.38, 2.11, 26.2], [-0.04, 1.34, 26.99], [1.49, 3.38, 27.71], [0.05, 7.96, 28.9], [0.9, 0.8, 29.29], [-0.0, 7.17, 7.63], [1.43, 6.65, 8.6], [0.0, 5.57, 9.38], [-4.29, 3.45, 10.0], [0.0, 4.38, 10.81], [1.43, 5.23, 11.66], [-0.0, 7.42, 12.17], [1.43, 6.57, 13.02], [-0.0, 5.71, 13.88], [-4.29, 3.52, 14.36], [-0.0, 4.38, 15.22], [1.43, 5.24, 16.07], [-0.0, 7.43, 16.55], [1.43, 6.57, 17.41], [-0.0, 5.71, 18.26], [-4.29, 3.52, 18.74], [-0.0, 4.38, 19.6], [1.43, 5.24, 20.45], [-0.0, 7.43, 20.93], [1.43, 6.57, 21.79], [-0.0, 5.71, 22.64], [-4.29, 3.52, 23.12], [-0.0, 4.38, 23.98], [1.43, 5.24, 24.87], [-0.02, 7.43, 25.43], [1.44, 6.57, 26.17], [-0.02, 5.67, 27.17], [-4.27, 3.35, 27.7], [0.04, 4.23, 28.39], [1.53, 5.18, 29.27], [-2.86, 2.79, 7.63], [-1.43, 2.26, 8.6], [2.86, 5.57, 9.38], [-1.43, 3.45, 10.0], [2.86, 4.38, 10.81], [4.29, 5.23, 11.66], [-2.86, 3.04, 12.17], [-1.43, 2.19, 13.02], [2.86, 5.71, 13.88], [-1.43, 3.52, 14.36], [2.86, 4.38, 15.22], [4.29, 5.24, 16.07], [-2.86, 3.05, 16.55], [-1.43, 2.19, 17.41], [2.86, 5.71, 18.26], [-1.43, 3.52, 18.74], [2.86, 4.38, 19.6], [4.29, 5.24, 20.45], [-2.86, 3.05, 20.93], [-1.43, 2.19, 21.79], [2.86, 5.71, 22.64], [-1.43, 3.52, 23.12], [2.86, 4.38, 23.98], [4.29, 5.23, 24.83], [-2.85, 3.08, 25.41], [-1.37, 2.19, 26.16], [2.89, 5.68, 26.99], [-1.44, 3.47, 27.7], [2.92, 4.46, 28.26], [3.93, 5.19, 29.59], [0.64, 1.67, 42.77], [0.64, 3.37, 42.77], [2.76, 2.52, 42.51], [-0.5, 6.9, 42.29], [-1.32, 4.62, 41.88], [4.4, 4.8, 41.87], [-4.27, 4.13, 41.74], [1.46, 5.29, 41.74], [-2.49, 2.52, 41.03], [0.15, 2.52, 40.67], [-3.17, 5.94, 40.43], [2.56, 3.49, 40.43], [-0.89, 6.9, 40.01], [1.75, 6.9, 39.88], [0.7, 4.72, 39.15], [-5.02, 4.7, 39.15], [-2.15, 4.08, 39.14], [3.57, 5.35, 39.14], [-0.36, 2.52, 38.37], [2.29, 2.52, 38.2], [-1.12, 5.95, 37.83], [-1.11, 7.85, 37.83], [1.2, 6.9, 37.46], [-1.89, 2.52, 37.26], [2.78, 4.71, 36.53], [-2.95, 4.71, 36.53], [-0.08, 4.07, 36.53], [-0.08, 0.97, 36.53], [1.74, 2.52, 35.8], [-1.35, 6.9, 35.61], [0.96, 5.95, 35.23], [0.96, 7.85, 35.24], [-2.45, 2.52, 34.86], [0.19, 2.52, 34.66], [4.88, 4.72, 33.92], [-0.86, 4.7, 33.9], [2.01, 4.06, 33.95], [-3.72, 5.36, 33.93], [-1.9, 6.88, 33.23], [0.72, 6.92, 33.03], [3.04, 5.94, 32.65], [-2.7, 3.46, 32.59], [-0.33, 2.52, 32.33], [2.3, 2.53, 32.07], [-4.43, 4.82, 31.21], [1.16, 4.68, 31.34], [4.05, 4.06, 31.43], [-1.66, 5.34, 31.37], [0.13, 7.01, 30.74], [2.7, 6.67, 30.56]], "relaxed_positions_A": [[2.86, 2.79, 7.63], [-1.43, 6.65, 8.6], [-2.86, 5.57, 9.38], [4.29, 3.45, 10.0], [-2.86, 4.38, 10.81], [-1.43, 5.23, 11.66], [2.86, 3.04, 12.17], [-1.43, 6.57, 13.02], [-2.86, 5.71, 13.88], [4.29, 3.52, 14.36], [-2.86, 4.38, 15.22], [-1.43, 5.24, 16.07], [2.86, 3.05, 16.55], [-1.43, 6.57, 17.41], [-2.86, 5.71, 18.26], [4.29, 3.52, 18.74], [-2.86, 4.38, 19.6], [-1.43, 5.24, 20.45], [2.86, 3.05, 20.93], [-1.43, 6.57, 21.79], [-2.86, 5.71, 22.64], [4.29, 3.52, 23.12], [-2.86, 4.38, 23.98], [-1.43, 5.27, 24.78], [2.87, 3.09, 25.35], [-1.42, 6.54, 26.13], [-2.82, 5.65, 26.94], [4.33, 3.31, 27.63], [-2.96, 4.48, 28.41], [-0.24, 3.59, 30.36], [-0.0, 2.79, 7.63], [1.43, 2.26, 8.6], [0.0, 1.19, 9.38], [1.43, 3.45, 10.0], [0.0, 8.76, 10.81], [-4.29, 5.23, 11.66], [-0.0, 3.04, 12.17], [1.43, 2.19, 13.02], [0.0, 1.33, 13.88], [1.43, 3.52, 14.36], [0.0, 0.0, 15.22], [-4.29, 5.24, 16.07], [0.0, 3.05, 16.55], [1.43, 2.19, 17.41], [0.0, 1.33, 18.26], [1.43, 3.52, 18.74], [0.0, 0.0, 19.6], [-4.29, 5.24, 20.45], [0.0, 3.05, 20.93], [1.43, 2.19, 21.79], [0.0, 1.33, 22.64], [1.43, 3.52, 23.12], [0.0, 0.0, 23.98], [-4.3, 5.27, 24.82], [-0.02, 3.14, 25.44], [1.45, 2.18, 26.19], [-0.02, 1.32, 27.01], [1.54, 3.32, 27.7], [0.02, 8.67, 28.32], [1.31, 0.98, 29.27], [-0.0, 7.17, 7.63], [1.43, 6.65, 8.6], [0.0, 5.57, 9.38], [-4.29, 3.45, 10.0], [0.0, 4.38, 10.81], [1.43, 5.23, 11.66], [-0.0, 7.42, 12.17], [1.43, 6.57, 13.02], [0.0, 5.71, 13.88], [-4.29, 3.52, 14.36], [0.0, 4.38, 15.22], [1.43, 5.24, 16.07], [0.0, 7.43, 16.55], [1.43, 6.57, 17.41], [0.0, 5.71, 18.26], [-4.29, 3.52, 18.74], [0.0, 4.38, 19.6], [1.43, 5.24, 20.45], [0.0, 7.43, 20.93], [1.43, 6.57, 21.79], [0.0, 5.71, 22.64], [-4.29, 3.52, 23.12], [0.0, 4.38, 23.98], [1.43, 5.27, 24.8], [0.0, 7.47, 25.33], [1.42, 6.56, 26.16], [-0.01, 5.66, 26.97], [-4.35, 3.36, 27.59], [-0.01, 4.3, 28.29], [1.95, 5.51, 29.42], [-2.86, 2.79, 7.63], [-1.43, 2.26, 8.6], [2.86, 5.57, 9.38], [-1.43, 3.45, 10.0], [2.86, 4.38, 10.81], [4.29, 5.23, 11.66], [-2.86, 3.04, 12.17], [-1.43, 2.19, 13.02], [2.86, 5.71, 13.88], [-1.43, 3.52, 14.36], [2.86, 4.38, 15.22], [4.29, 5.24, 16.07], [-2.86, 3.05, 16.55], [-1.43, 2.19, 17.41], [2.86, 5.71, 18.26], [-1.43, 3.52, 18.74], [2.86, 4.38, 19.6], [4.29, 5.24, 20.45], [-2.86, 3.05, 20.93], [-1.43, 2.19, 21.79], [2.86, 5.71, 22.64], [-1.43, 3.52, 23.12], [2.86, 4.38, 23.98], [4.3, 5.28, 24.8], [-2.84, 3.11, 25.39], [-1.45, 2.12, 26.14], [2.86, 5.63, 26.91], [-1.68, 3.15, 28.25], [2.95, 4.31, 28.28], [4.38, 5.06, 29.44], [1.12, 1.57, 42.62], [1.12, 3.27, 42.62], [3.23, 2.42, 42.36], [-0.02, 6.8, 42.14], [-0.84, 4.52, 41.73], [4.88, 4.7, 41.72], [-3.79, 4.03, 41.59], [1.94, 5.2, 41.59], [-2.01, 2.42, 40.88], [0.63, 2.42, 40.52], [-2.69, 5.84, 40.28], [3.04, 3.39, 40.28], [-0.41, 6.8, 39.86], [2.23, 6.8, 39.73], [1.18, 4.62, 39.0], [-4.54, 4.6, 39.0], [-1.68, 3.98, 38.99], [4.05, 5.25, 38.99], [0.12, 2.42, 38.22], [2.77, 2.42, 38.05], [-0.64, 5.85, 37.68], [-0.63, 7.75, 37.68], [1.68, 6.8, 37.31], [-1.41, 2.42, 37.11], [3.26, 4.61, 36.38], [-2.47, 4.61, 36.38], [0.4, 3.97, 36.38], [0.4, 0.87, 36.38], [2.21, 2.42, 35.66], [-0.87, 6.81, 35.47], [1.42, 5.85, 35.09], [1.43, 7.76, 35.1], [-1.98, 2.42, 34.7], [0.64, 2.42, 34.53], [5.31, 4.62, 33.78], [-0.41, 4.61, 33.78], [2.46, 3.98, 33.79], [-3.27, 5.27, 33.79], [-1.48, 6.8, 33.09], [1.22, 6.81, 32.9], [3.46, 5.85, 32.41], [-2.28, 3.38, 32.47], [0.08, 2.44, 32.18], [2.7, 2.45, 31.92], [-4.06, 4.67, 31.03], [1.61, 4.61, 31.17], [4.46, 3.98, 31.2], [-1.23, 5.27, 31.27], [0.45, 6.91, 30.74], [3.5, 6.84, 30.19]], "largest_force_eV_per_A": 0.074}, "notes_on_the_results": {"warnings": ["The Fermi level has reached r²SCAN's own conduction band, whose carriers hold it back, so the barriers are less sure. The edges are read just behind the relaxed atoms.", "The joined cell has rearranged, moving an atom of O in MnO₂ by 2.3 Å, and another search could end elsewhere.", "The crystals have begun to react or mix, and the values include that. These atoms have lost at least half of their shortest bonds to their own crystal, and are bonded to the other: 2 O of MnO₂ (from Mn to Ta)."]}, "run_times": ["structure search with the learned potential PET-MAD and D3 (170 atoms): 416 s on 16 vCPUs (AMD EPYC).", "r²SCAN+rVV10 potentials and edges of a bulk crystal in our DFT code (6 atoms): 7 s on 16 vCPUs (AMD EPYC).", "HSE06 band edges of a bulk crystal in our DFT code (6 atoms): 12 s on 16 vCPUs (AMD EPYC).", "r²SCAN+rVV10 relaxation of a slab in our DFT code, 11 runs (50 to 170 atoms): 69 to 4,042 s each on 16 vCPUs (Intel Xeon).", "r²SCAN+rVV10 single point of a slab in our DFT code, 3 runs (170 atoms): 360 to 540 s each on 60 vCPUs (AMD EPYC, Intel Xeon).", "r²SCAN+rVV10 single point of a slab in our DFT code, 4 runs (50 to 120 atoms): 35 to 235 s each on 16 vCPUs (Intel Xeon)."]}